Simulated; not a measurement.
{"material": "P4/nmm PbClF(001) on R-3m LiCoO₂(10-14)", "family": "junctions of semiconductors and insulators", "design": {"substrate": "LiCoO2", "film": "PbClF", "fit": 1}, "method": "One abrupt interface between two stoichiometric slabs in vacuum, at 0 K, with the film strained to the substrate. Indices are on the axes of each space group's standard setting. Each crystal was relaxed beforehand in r²SCAN+rVV10 in VASP. The learned potential PET-MAD ranked its faces and endings, and with D3 chose the arrangement, and but for magnetic metals and some other magnets set the film's thinning and inner displacements and each slab's far face, which DFT holds as they are. r²SCAN+rVV10 in our DFT code (PAW, 480 eV, dipole correction) relaxed up to 6 Å on each side of the interface, and the same atoms of each slab alone, for up to three pairs of endings. The values are those of the pair with the highest work of separation less the cost of its two cuts, which is the potential's less what the bare slabs gain in DFT. Band edges are those of the unstrained bulk crystals in HSE06, plus any spin–orbit shift, lined up by the atoms' potentials in each slab's middle, and followed to the interface along any field there. The spin–orbit shifts of PbClF are HSE06's own, on that build. They're how far the whole zone's edges move, against the mean potential, when the coupling is turned on.", "check_against_measurements": {"summary": "The valence offsets were compared with published measurements on 103 pairs, whatever face was measured, and the conduction offsets on 40, many of them derived from measured gaps. They were 0.91 and 0.93 eV off (root mean square). Half of the valence offsets were within 0.38 eV, but 19 missed by over 1 eV, and the worst by 3.9 eV. Sorted afterwards, those with a face that is said to be made neutral by a partly filled plane, or with a warning of a field, did no better than predicting no change, and those with a gap of over 6 eV were about 1.2 eV off. The work and the dipole are unchecked. About a fifth of the library was added after this comparison: most of its magnets, ordered alloys and semimetals, every crystal of over 24 atoms, and those with Pr, Nd or a noble gas.", "properties": {"valence offset": {"bar": "missed, with a mean error in a change of 0.92 eV, against a bar of 0.35 and 1.76 for predicting no change", "least_change_taken_as_resolved": "0.95 eV"}, "conduction offset": {"bar": "missed, with a mean error in a change of 0.70 eV, against a bar of 0.35 and 1.42 for predicting no change", "least_change_taken_as_resolved": "0.95 eV"}}}, "known_limit": "Our DFT code often warns that a k-mesh, which is shifted off Γ, lacks the crystal's symmetry. For 107 bulk crystals with that warning, the HSE06 gaps were within 0.1 eV of VASP's. Its effect on the slabs is untested.", "warnings": ["LiCoO₂ is taken to have no magnetic order, and so has no spin here, whether or not r²SCAN would give it a moment.", "Nothing tests how far the two crystals would react in time, or whether this interface could be grown. Other faces, endings or oxygen contents can give very different values."], "caution": "Some of these results are doubtful; see the notes after them.", "substrate": {"formula": "LiCoO2", "space_group": "R-3m", "lattice_lengths_A": [2.803, 2.803, 13.86], "face": "(10-14)", "cells_in_the_ending": 1, "outer_planes_before_relaxing": "LiCoO₂, LiCoO₂ at 2.1 Å", "on_the_relaxed_bare_face": "each element's outermost atom lies at a depth of 0.0 Å for O, 0.0 Å for Li and 0.1 Å for Co", "hse06_gap_eV": 4.24, "r2scan_rvv10_gap_without_spin_orbit_coupling_eV": 1.92, "spin_orbit_coupling_included": false, "bare_ionisation_energy_eV": 6.38, "bare_electron_affinity_eV": 2.14}, "film": {"formula": "PbClF", "space_group": "P4/nmm", "lattice_lengths_A": [4.088, 4.088, 7.194], "face": "(001)", "cells_in_the_ending": 1, "outer_planes_before_relaxing": "Cl, Pb at 1.0 Å, F₂ at 2.5 Å", "on_the_relaxed_bare_face": "each element's outermost atom lies at a depth of 0.0 Å for Cl, 1.2 Å for Pb and 2.7 Å for F", "note": "The lattice lengths are the unstrained crystal's, and the bare levels the strained film's.", "hse06_gap_eV": 4.19, "r2scan_rvv10_gap_without_spin_orbit_coupling_eV": 3.88, "spin_orbit_coupling_included": true, "bare_ionisation_energy_eV": 8.19, "bare_electron_affinity_eV": 4.0}, "fit": "2 cells of PbClF(001) on 2 of LiCoO₂(10-14), with [1-10] along [1-210], in 31.6 Å² and 108 atoms; the film is strained by −2.4% and −3.0% in the plane and +3.8% along its normal", "values": {"valence_offset_eV": -1.82, "conduction_offset_eV": -1.87, "work_of_separation_J_per_m2": 0.46, "shortest_distance_across_A": 2.43, "interface_dipole_eV": -0.01, "alignment": "staggered (type II), with the lower conduction edge in PbClF and the higher valence edge in LiCoO₂"}, "standard_errors": {}, "definitions": {"valence_offset_eV": "The film's valence edge less the substrate's.", "conduction_offset_eV": "The film's conduction edge less the substrate's.", "work_of_separation_J_per_m2": "The energy to part the interface into two relaxed slabs, with the film still strained.", "shortest_distance_across_A": "The shortest distance between an atom of the substrate and one of the film.", "interface_dipole_eV": "How far joining raises the film's levels against the substrate's, from where a common vacuum level puts them."}, "search": ["the learned potential PET-MAD, with D3's dispersion, relaxed 32 placings, and has a work of separation of 0.45 J/m² for this one", "LiCoO₂ ends, before relaxing and in one cell of its face, in LiCoO₂, LiCoO₂ at 2.1 Å", "PbClF ends, before relaxing and in one cell of its face, in Cl, Pb at 1.0 Å, F₂ at 2.5 Å"], "other_endings": [], "bonding": "shortest distance across 2.43 Å (Cl–Co, the film's atom first); contacts within 1.17 times their covalent radii and 0.7 Å of both atoms' shortest: Cl–Co 3.2 per nm² at 2.43 Å, Cl–Li 3.2 per nm² at 2.58 Å", "structure": {"cell_A": [[5.606, 0.0, 0.0], [0.0, 5.641, 0.0], [0.0, 0.0, 51.84]], "symbols": "O Li Co O O Li Co O O Li Co O O Li Co O O Li Co O O Li Co O O Li Co O O Li Co O O Li Co O O Li Co O O Li Co O O Li Co O O Li Co O O Li Co O O Li Co O O Li Co O O Li Co O O Li Co O Cl Pb F F Pb Cl Cl Pb F F Pb Cl Cl Pb F F Pb Cl Cl Pb F F Pb Cl Cl Pb F F Pb Cl Cl Pb F F Pb Cl", "substrate_atoms": 72, "positions_from_the_learned_potential_A": [[1.4, 1.71, 6.52], [0.0, 0.21, 6.52], [0.0, 2.95, 6.63], [1.4, 4.27, 6.64], [0.0, 3.08, 8.45], [1.4, 1.5, 8.53], [1.4, 4.37, 8.56], [2.8, 0.01, 8.66], [1.4, 4.44, 10.49], [0.0, 2.92, 10.57], [0.0, 0.1, 10.57], [1.4, 1.4, 10.64], [0.0, 0.2, 12.48], [1.4, 4.32, 12.55], [1.4, 1.5, 12.55], [2.8, 2.8, 12.63], [1.4, 1.59, 14.46], [0.0, 0.07, 14.54], [0.0, 2.89, 14.54], [1.4, 4.19, 14.62], [0.0, 2.98, 16.45], [1.4, 1.46, 16.53], [1.4, 4.28, 16.53], [2.8, 5.58, 16.61], [1.4, 4.37, 18.44], [5.6, 2.84, 18.5], [0.0, 0.03, 18.52], [1.4, 1.33, 18.6], [0.0, 0.12, 20.42], [1.4, 4.25, 20.57], [1.4, 1.41, 20.52], [2.81, 2.7, 20.66], [1.4, 1.49, 22.43], [5.61, 5.55, 22.61], [0.0, 2.82, 22.44], [1.39, 4.06, 22.54], [4.21, 1.71, 6.52], [2.8, 0.21, 6.52], [2.8, 2.95, 6.63], [4.21, 4.27, 6.64], [2.8, 3.08, 8.45], [4.2, 1.5, 8.53], [4.2, 4.37, 8.56], [0.0, 0.01, 8.66], [4.2, 4.44, 10.49], [2.8, 2.92, 10.57], [2.8, 0.1, 10.57], [4.2, 1.4, 10.64], [2.8, 0.2, 12.48], [4.2, 4.32, 12.55], [4.2, 1.5, 12.55], [5.61, 2.8, 12.63], [4.2, 1.59, 14.46], [2.8, 0.07, 14.54], [2.8, 2.89, 14.54], [4.2, 4.19, 14.62], [2.8, 2.98, 16.45], [4.2, 1.46, 16.53], [4.2, 4.28, 16.53], [5.61, 5.58, 16.61], [4.21, 4.37, 18.44], [2.8, 2.84, 18.51], [2.8, 0.03, 18.52], [4.2, 1.33, 18.6], [2.8, 0.12, 20.43], [4.2, 4.25, 20.57], [4.21, 1.41, 20.52], [0.0, 2.68, 20.6], [4.21, 1.49, 22.43], [2.8, 5.52, 22.44], [2.8, 2.79, 22.53], [4.21, 4.06, 22.54], [5.6, 2.8, 45.32], [2.8, 2.8, 44.16], [1.4, 4.21, 42.62], [1.4, 1.4, 42.62], [5.6, 2.81, 41.09], [2.8, 2.81, 39.96], [5.6, 2.8, 37.77], [2.8, 2.81, 36.67], [1.4, 4.21, 35.13], [1.39, 1.39, 35.14], [5.6, 2.8, 33.6], [2.8, 2.81, 32.5], [5.6, 2.8, 30.31], [2.8, 2.8, 29.25], [1.41, 4.2, 27.67], [1.41, 1.41, 27.66], [5.6, 2.81, 26.16], [2.8, 2.75, 24.96], [2.8, 5.62, 45.32], [5.6, 5.63, 44.16], [4.2, 1.39, 42.62], [4.2, 4.22, 42.62], [2.8, 5.63, 41.09], [5.6, 5.63, 39.96], [2.8, 5.62, 37.77], [5.6, 5.63, 36.67], [4.2, 1.39, 35.13], [4.2, 4.21, 35.14], [2.8, 5.63, 33.6], [5.6, 5.63, 32.5], [2.8, 5.62, 30.31], [5.6, 5.63, 29.23], [4.19, 1.41, 27.66], [4.19, 4.2, 27.67], [2.8, 5.62, 26.17], [5.6, 0.03, 25.12]], "relaxed_positions_A": [[1.4, 1.71, 6.52], [0.0, 0.21, 6.52], [0.0, 2.95, 6.63], [1.4, 4.27, 6.64], [0.0, 3.08, 8.45], [1.4, 1.5, 8.53], [1.4, 4.37, 8.56], [2.8, 0.01, 8.66], [1.4, 4.44, 10.49], [0.0, 2.92, 10.57], [0.0, 0.1, 10.57], [1.4, 1.4, 10.64], [0.0, 0.2, 12.48], [1.4, 4.32, 12.55], [1.4, 1.5, 12.55], [2.8, 2.8, 12.63], [1.4, 1.59, 14.46], [0.0, 0.07, 14.54], [0.0, 2.89, 14.54], [1.4, 4.19, 14.62], [0.0, 2.98, 16.45], [1.4, 1.46, 16.53], [1.4, 4.28, 16.53], [2.8, 5.58, 16.61], [1.4, 4.38, 18.44], [5.61, 2.85, 18.49], [-0.0, 0.03, 18.52], [1.4, 1.33, 18.6], [-0.0, 0.13, 20.42], [1.4, 4.26, 20.54], [1.4, 1.42, 20.52], [2.8, 2.72, 20.64], [1.4, 1.51, 22.42], [5.61, 5.58, 22.55], [-0.0, 2.85, 22.44], [1.39, 4.08, 22.55], [4.21, 1.71, 6.52], [2.8, 0.21, 6.52], [2.8, 2.95, 6.63], [4.21, 4.27, 6.64], [2.8, 3.08, 8.45], [4.2, 1.5, 8.53], [4.2, 4.37, 8.56], [0.0, 0.01, 8.66], [4.2, 4.44, 10.49], [2.8, 2.92, 10.57], [2.8, 0.1, 10.57], [4.2, 1.4, 10.64], [2.8, 0.2, 12.48], [4.2, 4.32, 12.55], [4.2, 1.5, 12.55], [5.61, 2.8, 12.63], [4.2, 1.59, 14.46], [2.8, 0.07, 14.54], [2.8, 2.89, 14.54], [4.2, 4.19, 14.62], [2.8, 2.98, 16.45], [4.2, 1.46, 16.53], [4.2, 4.28, 16.53], [5.61, 5.58, 16.61], [4.2, 4.38, 18.44], [2.8, 2.85, 18.51], [2.8, 0.03, 18.52], [4.2, 1.33, 18.6], [2.8, 0.13, 20.42], [4.2, 4.26, 20.54], [4.2, 1.42, 20.52], [-0.0, 2.69, 20.61], [4.21, 1.51, 22.42], [2.8, 5.54, 22.41], [2.8, 2.81, 22.52], [4.22, 4.08, 22.55], [5.6, 2.82, 45.28], [2.8, 2.82, 44.12], [1.4, 4.23, 42.58], [1.4, 1.41, 42.58], [5.6, 2.82, 41.05], [2.8, 2.82, 39.92], [5.6, 2.82, 37.73], [2.8, 2.82, 36.63], [1.4, 4.23, 35.09], [1.4, 1.41, 35.1], [5.6, 2.82, 33.56], [2.8, 2.82, 32.46], [5.6, 2.82, 30.27], [2.8, 2.82, 29.17], [1.41, 4.22, 27.64], [1.41, 1.42, 27.63], [5.6, 2.83, 26.07], [2.8, 2.76, 24.95], [2.8, 5.64, 45.28], [5.6, 5.64, 44.12], [4.2, 1.41, 42.58], [4.2, 4.23, 42.58], [2.8, 5.64, 41.05], [5.6, 5.64, 39.92], [2.8, 5.64, 37.73], [5.6, 5.64, 36.63], [4.2, 1.41, 35.09], [4.2, 4.23, 35.1], [2.8, 5.64, 33.56], [5.6, 5.64, 32.46], [2.8, 5.64, 30.27], [5.6, 5.64, 29.13], [4.19, 1.42, 27.63], [4.19, 4.22, 27.64], [2.8, 5.63, 26.11], [5.6, 0.05, 25.13]], "largest_force_eV_per_A": 0.078}, "notes_on_the_results": {"warnings": ["The comparison with measurements had no search of the whole zone, and took every spin–orbit shift from r²SCAN, so it doesn't test how the edges of PbClF are found here."]}, "run_times": ["structure search with the learned potential PET-MAD and D3 (108 atoms): 148 s on 16 vCPUs (AMD EPYC).", "r²SCAN+rVV10 potentials and edges of a bulk crystal in our DFT code, 2 runs (4 to 6 atoms): 6 s each on 16 vCPUs (AMD EPYC).", "HSE06 band edges of a bulk crystal in our DFT code, 2 runs (4 to 6 atoms): 6 to 7 s each on 16 vCPUs (AMD EPYC).", "r²SCAN+rVV10 relaxation of a slab in our DFT code, 3 runs (36 to 108 atoms): 46 to 598 s each on 16 vCPUs (AMD EPYC, Intel Xeon).", "r²SCAN+rVV10 single point of a slab in our DFT code, 3 runs (36 to 108 atoms): 21 to 166 s each on 16 vCPUs (Intel Xeon).", "HSE06 band edges of LiCoO₂, at listed points and over the zone, in our DFT code (4 atoms): 11 s on 16 vCPUs (AMD EPYC).", "HSE06 band edges of PbClF, at listed points and over the zone, in our DFT code (6 atoms): 9 s on 16 vCPUs (AMD EPYC).", "HSE06 band edges of PbClF over the zone, without and with spin–orbit coupling, each started from r²SCAN, in our DFT code (6 atoms): 44 s on 16 vCPUs (Intel Xeon)."]}